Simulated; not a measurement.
{"property": "the segregation of a surface solute to a step, and its effect on the step's energy", "crystal": "bcc W", "terrace": "(110)", "step": "the step along [1-11]", "guest": "Al", "series": ["Solutes at the step along [1-11] on W(110), by the guest", "Al as a solute at steps, by the surface and its step"], "method": "Plane-wave PAW DFT in VASP 6.6.1, in r²SCAN+rVV10, PBEsol and RPBE, with the datasets Al and W_sv (made for PBE), a cutoff of 400 eV and 0.3 eV of first-order Methfessel–Paxton smearing, from which the energies are extrapolated to none. In rVV10, b is 11.95. PBEsol relaxed the atoms, keeping their symmetry, until no force passed 0.018 eV/Å, with rough real-space projectors and 8 k-points in the whole zone. Each method's energy is a single point on that structure, stretched to the method's own bulk lattice, on 18 k-points in PBEsol and as dense a mesh in the others. The runs have no spin. There is no spin–orbit, zero-point or thermal term. No reconstruction was tried, though some real faces and edges have one. The slab is a (5 4 -1) vicinal face of 69 atoms, about 5 layers thick with its lowest 33 atoms held, whose terraces are 11.6 Å wide. It has one guest in each 8.2 Å along the steps. All sites share that cell and k-mesh, and the single points have a dipole correction.", "definitions": "The guest took the place of one W atom in the top layer: in the terrace's middle, in the step's edge, or in its foot, which is the lower terrace's first bare row. It was also added against the step, where the next row would begin, and in each sort of hollow in the terrace's middle. Those slabs have one more W atom, which is counted at the bulk metal's energy, as if it came from a kink. Deeper sites, kinks and pairs of guests weren't tried, and any of them may lie lower. The binding is the lowest energy in the terrace's middle less the lowest at the step, so a positive one means that the guest gathers at steps. The ratio of occupancies is the Boltzmann factor of that alone, for dilute guests in equilibrium. The change in the step's energy is for moving one guest from the terraces to each 8.2 Å of step. Distances are PBEsol's, with the edge and the terrace's plane taken at the unrelaxed sites, and neighbours' coordinates are along the step, across it towards the lower terrace, and up from the terrace. A change in the work function is from the clean slab's, is converged only to about 0.04 eV, and is left out where a run's density hadn't settled enough for that.", "known_errors": "This method missed our check against 30 observations of whether a guest gathers at steps, which asked it to beat always guessing steps. The sign of r²SCAN+rVV10's binding was right in 27 of the 29 that it was run on, and PBEsol's and RPBE's in 28 of 30, exactly as many as by that guess. Every wrong sign was that of a binding within about 0.06 eV of zero, and r²SCAN+rVV10's for Fe in Pt compared unlike magnetic states. The test is weak: only two of the observed guests stay on terraces, several were seen as rows and not as single atoms, and it doesn't test the binding's size. Those counts are for our usual k-mesh. On a denser one, r²SCAN+rVV10's binding of S on Cu(100) goes from just under zero to 0.02 eV, which makes that sign wrong too. The cell's size is the largest numerical error that we found. In PBEsol tests of guests on Cu, Mo and Ru, terraces about 1.5 times as wide moved the binding by 0.01 to 0.12 eV, which is 5 to 40% of those over 0.1 eV. From five to seven layers, that of Cu in Mo ranged from 0.30 to 0.35 eV. From five to eight, that of In in Cu fell from 0.13 to 0.09 eV, though on a denser k-mesh only from 0.11 to 0.10. Denser meshes moved four guests' bindings by at most 0.02 eV (17%), but that of S on a thinner slab of Cu(100) from 0.03 to 0.06 eV. For 40 guests on Cu and Ag that we chose for their sensitivity to the mesh, one 1.4 times as dense each way as our usual one moved the bindings by a median of 0.03 eV and by at most 0.05 eV, and those over 0.1 eV by 4 to 30%. On Al, a mesh 1.7 times as dense each way as our usual one moved them by up to 0.05 eV, which took that of Ag from 0.25 to 0.20 eV (20%). Relaxing in each method moved those of In and O on Cu, which have no spin, by under 0.01 eV (5%). In r²SCAN+rVV10 it lowered that of Mo in Cu, whose moment differs between methods, by 0.03 eV (19%). Randomly moved starts found no lower site in four cases.", "binding_to_the_step_eV": {"r²SCAN+rVV10": 0.23, "PBEsol": 0.21, "RPBE": 0.17}, "agreement": "The methods agree on its sign, and their range is 34% of their mean.", "energies_relative_to_that_in_the_terrace_eV": {"in the edge": {"r²SCAN+rVV10": -0.23, "PBEsol": -0.21, "RPBE": -0.17}, "in the foot": {"r²SCAN+rVV10": 0.92, "PBEsol": 0.88, "RPBE": 0.82}, "added against the step": {"r²SCAN+rVV10": -0.11, "PBEsol": -0.12, "RPBE": -0.06}, "added on the terrace": {"r²SCAN+rVV10": 0.78, "PBEsol": 0.76, "RPBE": 0.72}}, "lowest_at_the_step": {"r²SCAN+rVV10": "in the edge", "PBEsol": "in the edge", "RPBE": "in the edge"}, "check_of_the_k_mesh": "On the relaxations' mesh, which is about 1.5 times as coarse each way, PBEsol's binding changes by +13 meV (6%), and its energies relative to the terrace by up to 51 meV. The values' own mesh usually errs by much less.", "log10_of_the_ratio_of_the_best_step_site's_occupancy_to_the_best_terrace_site's": {"25 °C": {"r²SCAN+rVV10": 4.0, "PBEsol": 3.5, "RPBE": 2.8}, "200 °C": {"r²SCAN+rVV10": 2.5, "PBEsol": 2.2, "RPBE": 1.8}, "400 °C": {"r²SCAN+rVV10": 1.8, "PBEsol": 1.5, "RPBE": 1.2}}, "change_in_the_step's_energy_at_this_coverage_meV_per_ang": {"r²SCAN+rVV10": -29, "PBEsol": -25, "RPBE": -20}, "clean_step_energy_from_thicker_slabs_meV_per_ang": {"r²SCAN+rVV10": 220, "PBEsol": 209, "RPBE": 180}, "sites": [{"site": 1, "place": "in the terrace", "nearest_atoms": "6 W of the terrace at 2.75 to 3.12 Å and 4 W beneath the surface at 2.87 to 3.26 Å", "above_the_terrace's_plane_ang": 0.14, "energy_relative_to_that_in_the_terrace_eV": {"r²SCAN+rVV10": 0.0, "PBEsol": 0.0, "RPBE": 0.0}, "change_in_the_work_function_eV": {"PBEsol": -0.01}, "neighbours_from_the_guest_ang": ["W 0.98 2.56 -0.25", "W -0.92 -2.59 -0.24", "W 2.76 0.05 -0.22", "W -2.76 -0.01 -0.22", "W 0.93 -1.27 -2.40", "W -0.90 1.29 -2.41", "W -1.76 2.50 -0.25", "W 1.83 -2.52 -0.22", "W -1.79 -1.26 -2.36", "W 1.82 1.28 -2.38"]}, {"site": 2, "place": "in the edge", "nearest_atoms": "2 W beneath the surface at 2.71 to 3.15 Å, 2 W of the edge at 2.76 to 2.78 Å, 2 W of the foot at 2.76 to 3.02 Å and 2 W of the terrace at 2.77 to 3.07 Å", "beyond_the_edge_ang": -0.05, "above_the_edge_ang": -0.05, "energy_relative_to_that_in_the_terrace_eV": {"r²SCAN+rVV10": -0.23, "PBEsol": -0.21, "RPBE": -0.17}, "change_in_the_work_function_eV": {"PBEsol": -0.02}, "neighbours_from_the_guest_ang": ["W 0.84 -1.27 -2.24", "W -1.04 1.38 -2.15", "W -2.76 -0.11 -0.14", "W -1.00 -2.59 -0.05", "W 2.78 -0.08 -0.14", "W 1.70 1.33 -2.12", "W 1.75 -2.53 -0.06", "W -1.88 -1.24 -2.20"]}, {"site": 3, "place": "in the foot", "nearest_atoms": "2 W of the foot at 2.73 to 2.79 Å, 2 W of the terrace at 2.73 to 3.00 Å, 2 W of the edge at 2.74 to 2.94 Å and 5 W beneath the surface at 2.78 to 3.25 Å", "beyond_the_edge_ang": 1.42, "above_the_edge_ang": -2.08, "energy_relative_to_that_in_the_terrace_eV": {"r²SCAN+rVV10": 0.92, "PBEsol": 0.88, "RPBE": 0.82}, "change_in_the_work_function_eV": {"PBEsol": 0.0}, "neighbours_from_the_guest_ang": ["W -2.73 -0.10 -0.13", "W 1.05 2.52 -0.23", "W 1.10 -1.60 1.93", "W -0.85 1.17 -2.38", "W 2.79 -0.11 -0.10", "W -0.82 -2.70 -0.17", "W 0.98 -1.41 -2.39", "W -1.67 -1.52 1.88", "W -1.72 2.44 -0.23", "W 1.87 1.15 -2.35", "W -1.74 -1.39 -2.36", "W 1.90 -2.71 -0.18"]}, {"site": 4, "place": "added against the step", "nearest_atoms": "2 W of the foot at 2.61 to 2.90 Å, 2 W of the terrace at 2.69 to 3.09 Å and 2 W of the edge at 2.71 to 3.11 Å", "beyond_the_edge_ang": 2.45, "above_the_edge_ang": -0.18, "energy_relative_to_that_in_the_terrace_eV": {"r²SCAN+rVV10": -0.11, "PBEsol": -0.12, "RPBE": -0.06}, "change_in_the_work_function_eV": {"PBEsol": -0.02}, "neighbours_from_the_guest_ang": ["W 0.97 -1.18 -2.11", "W -0.90 1.44 -2.08", "W -0.85 -2.57 0.05", "W -1.81 -1.12 -1.98", "W 1.82 1.40 -2.07", "W 1.87 -2.49 0.01"]}, {"site": 5, "place": "added on the terrace", "nearest_atoms": "4 W of the terrace at 2.56 to 2.92 Å", "above_the_terrace's_plane_ang": 1.88, "energy_relative_to_that_in_the_terrace_eV": {"r²SCAN+rVV10": 0.78, "PBEsol": 0.76, "RPBE": 0.72}, "neighbours_from_the_guest_ang": ["W -0.97 1.31 -1.97", "W 0.94 -1.35 -1.97", "W 1.78 1.25 -1.89", "W -1.80 -1.29 -1.91"]}], "clean_slab_in_PBEsol": {"work_function_eV": 4.7, "atom_of_the_terrace": {"neighbours_within_3.3_ang": 10, "filled_d_states'_centre_relative_to_the_Fermi_level_eV": -2.42}, "atom_of_the_foot": {"neighbours_within_3.3_ang": 12, "filled_d_states'_centre_relative_to_the_Fermi_level_eV": -2.63}, "atom_of_the_edge": {"neighbours_within_3.3_ang": 8, "filled_d_states'_centre_relative_to_the_Fermi_level_eV": -2.23}}, "bulk_lattices_ang": {"r²SCAN+rVV10": {"a": 3.168}, "PBEsol": {"a": 3.156}, "RPBE": {"a": 3.198}}, "run_times": ["r²SCAN+rVV10 fit of a bulk lattice, in VASP (1 atoms): 93 s on 16 vCPUs (AMD EPYC).", "PBEsol fit of a bulk lattice, in VASP (1 atoms): 35 s on 16 vCPUs (AMD EPYC).", "RPBE fit of a bulk lattice, in VASP (1 atoms): 32 s on 16 vCPUs (AMD EPYC).", "PBEsol relaxation of a slab, in VASP (23 atoms): 814 s on 16 vCPUs (AMD EPYC).", "PBEsol relaxation of a slab, in VASP, 5 runs (69 to 70 atoms): 900 to 2,499 s each on 32 vCPUs (AMD EPYC, Intel Xeon).", "PBEsol single point of a slab, in VASP, 7 runs (69 to 70 atoms): 669 to 1,494 s each on 32 vCPUs (AMD EPYC, Intel Xeon).", "r²SCAN+rVV10 single point of a slab, in VASP, 5 runs (69 to 70 atoms): 1,479 to 2,373 s each on 32 vCPUs (AMD EPYC, Intel Xeon).", "RPBE single point of a slab, in VASP, 5 runs (69 to 70 atoms): 1,263 to 1,969 s each on 32 vCPUs (AMD EPYC, Intel Xeon)."]}